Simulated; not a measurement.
{"formula": "SeS", "space_group": "P1", "property": "surface energy and band edges", "of": {"face": "(0 1 -1)", "terminations": ["S, with half a plane of Se at 0.10 Å and SeS at 1.86 Å beneath it as cut", "S, with half a plane of Se at 0.08 Å and Se at 1.66 Å beneath it as cut"]}, "method": {"name": "r²SCAN+rVV10 on a slab, with HSE06 for the band edges that are marked so", "program": "dft", "known_error": "We haven't tested such a face's values against measurement."}, "notes": ["Layers, chains or molecules can stay where the learned potential left them, with forces under the limit, so the outer atoms' moves are unsure.", "The cut isn't flat, but goes round some atoms.", "The cut breaks 2.3 Se–S (2.23 to 2.24 Å) bonds per nm², for the two new faces together.", "The slab's two sides differ, so its energy and stress are their means, and any pair of numbers is in the order of the terminations.", "The slab is bare and stoichiometric. A learned potential (PET-OMat) chose its cut and starting positions, from which r²SCAN+rVV10 relaxed it, with its middle held. A reconstruction may have been missed.", "The remaining notes are on the crystal's structure and ground state.", "The gap in r²SCAN+rVV10 is typically 20 to 30% too narrow, by our tests."], "caution": "Some of these results are doubtful; see the notes after them.", "structure": {"cell": {"a": 4.273, "b": 4.34, "c": 9.434, "alpha": 89.98, "beta": 90.27, "gamma": 118.15}, "sites": [["Se", "1a", 0, 0, 0], ["Se", "1a", 0.0042, 0.0058, 0.5108], ["Se", "1a", 0.7728, 0.2282, 0.1783], ["S", "1a", 0.5772, 0.8123, 0.8314], ["S", "1a", 0.5829, 0.811, 0.3437], ["S", "1a", 0.7697, 0.1977, 0.6795]], "relaxed_in": "r²SCAN+rVV10", "starting_structure": "a guess, made by putting other elements into another crystal's structure, and relaxing or resizing it with learned potentials", "slab": {"atoms": 84, "thickness_A": 24.8, "surface_cell": {"a": 8.55, "b": 10.39, "gamma": 78.4}}}, "values": {"mean_surface_energy_J_per_m2": 0.21, "ionisation_energy_eV": null, "electron_affinity_eV": null, "mean_tensile_surface_stress_averaged_over_directions_N_per_m": 0.1, "outer_atoms_move_out_from_slab_middle_A": [{"S": {"least": 0.04, "greatest": 0.15}}, {"S": 0.09}]}, "ground_state": {"method": "r²SCAN+rVV10", "program": "dft", "energy_above_hull_meV_per_atom": 42, "magnetic_order": "none"}, "notes_on_the_results": {"notes": ["Once relaxed, the slab seems to have an electric field inside, which tilts its levels from one face to the other. So its levels are unreliable, and aren't given as values.", "Relaxing forms new Se–S bonds of 2.18 Å in place of severed ones.", "It moves Se atoms by up to 1.2 Å, so the values are of a face that has rearranged, and may no longer end as it was cut."]}, "run_times": {"this_property": ["The learned potential PET-OMat, first guess at the structure, which DFT may not use (6 atoms): 17 s on 4 vCPUs (AMD EPYC).", "The learned potential PET-OMat, screening and relaxations of candidate slabs, 6 runs (at most 128 atoms): from 52 s (1 face) to 5.9 min (14 faces) on 16 vCPUs, summing to 13 min.", "r²SCAN+rVV10 single point, 22 runs: from 7 s (12 atoms, 120 k-points) to 3.8 min (84 atoms, 42 k-points, cell with vacuum) on 16 vCPUs (AMD EPYC), summing to 18 min.", "r²SCAN+rVV10 single point, 8 runs: from 8 s (6 atoms, 105 k-points) to 20 s (24 atoms, 6 k-points, cell with vacuum) on 4 vCPUs (AMD EPYC), summing to 1.9 min.", "r²SCAN+rVV10 relaxation in a fixed cell, 8 runs (cell with vacuum): from 25 s (24 atoms, 12 k-points, 8 steps) to 3.8 min (84 atoms, 9 k-points, 8 steps) on 16 vCPUs (AMD EPYC), summing to 11 min.", "r²SCAN+rVV10 single point with band energies, 4 runs (cell with vacuum): from 49 s (36 atoms, 15 k-points, bands at 35 k-points) to 6.0 min (84 atoms, 12 k-points, bands at 17 k-points) on 16 vCPUs (AMD EPYC), summing to 10 min.", "r²SCAN+rVV10 single point with band energies, 2 runs (6 atoms, bands at 1 k-point): 6 s (50 k-points) and 7 s (72 k-points) on 4 vCPUs (AMD EPYC).", "HSE06 single point with band energies (6 atoms, 72 k-points, bands at 5 k-points): 27 s on 16 vCPUs (AMD EPYC).", "HSE06 single point, 4 runs (cell with vacuum): from 33 s (24 atoms, 6 k-points) to 2.3 min (60 atoms, 4 k-points) on 16 vCPUs (AMD EPYC), summing to 5.3 min.", "Together these used 16 vCPU-hours.", "These runs were for 7 cuts of its faces together."]}}